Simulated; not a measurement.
{"material": "F-43m CuBr(110) on F-43m ZnS(110)", "family": "junctions of semiconductors and insulators", "design": {"substrate": "ZnS", "film": "CuBr", "fit": 1}, "method": "One abrupt interface between two stoichiometric slabs in vacuum, at 0 K, with the film strained to the substrate. Indices are on the axes of each space group's standard setting. Each crystal was relaxed beforehand in r²SCAN+rVV10 in VASP. The learned potential PET-MAD ranked its faces and endings, and with D3 chose the arrangement, and but for magnetic metals and some other magnets set the film's thinning and inner displacements and each slab's far face, which DFT holds as they are. r²SCAN+rVV10 in our DFT code (PAW, 480 eV, dipole correction) relaxed up to 6 Å on each side of the interface, and the same atoms of each slab alone, for up to three pairs of endings. The values are those of the pair with the highest work of separation less the cost of its two cuts, which is the potential's less what the bare slabs gain in DFT. Band edges are those of the unstrained bulk crystals in HSE06, plus any spin–orbit shift from r²SCAN in VASP, lined up by the atoms' potentials in each slab's middle, and followed to the interface along any field there.", "check_against_measurements": {"summary": "The valence offsets were compared with published measurements on 103 pairs, whatever face was measured, and the conduction offsets on 40, many of them derived from measured gaps. They were 0.91 and 0.93 eV off (root mean square). Half of the valence offsets were within 0.38 eV, but 19 missed by over 1 eV, and the worst by 3.9 eV. Sorted afterwards, those with a face that is said to be made neutral by a partly filled plane, or with a warning of a field, did no better than predicting no change, and those with a gap of over 6 eV were about 1.2 eV off. The work and the dipole are unchecked. About a fifth of the library was added after this comparison: most of its magnets, ordered alloys and semimetals, every crystal of over 24 atoms, and those with Pr, Nd or a noble gas.", "properties": {"valence offset": {"bar": "missed, with a mean error in a change of 0.92 eV, against a bar of 0.35 and 1.76 for predicting no change", "least_change_taken_as_resolved": "0.95 eV"}, "conduction offset": {"bar": "missed, with a mean error in a change of 0.70 eV, against a bar of 0.35 and 1.42 for predicting no change", "least_change_taken_as_resolved": "0.95 eV"}}}, "known_limit": "Our DFT code often warns that a k-mesh, which is shifted off Γ, lacks the crystal's symmetry. For 107 bulk crystals with that warning, the HSE06 gaps were within 0.1 eV of VASP's. Its effect on the slabs is untested.", "warnings": ["Nothing tests how far the two crystals would react in time, or whether this interface could be grown. Other faces, endings or oxygen contents can give very different values."], "substrate": {"formula": "ZnS", "space_group": "F-43m", "lattice_lengths_A": [5.37, 5.37, 5.37], "face": "(110)", "cells_in_the_ending": 1, "outer_planes_before_relaxing": "ZnS, ZnS at 1.9 Å", "on_the_relaxed_bare_face": "each element's outermost atom lies at a depth of 0.0 Å for S and 0.6 Å for Zn", "hse06_gap_eV": 3.4, "r2scan_rvv10_gap_without_spin_orbit_coupling_eV": 2.7, "spin_orbit_coupling_included": true, "bare_ionisation_energy_eV": 6.79, "bare_electron_affinity_eV": 3.39}, "film": {"formula": "CuBr", "space_group": "F-43m", "lattice_lengths_A": [5.624, 5.624, 5.624], "face": "(110)", "cells_in_the_ending": 1, "outer_planes_before_relaxing": "CuBr, CuBr at 2.0 Å", "on_the_relaxed_bare_face": "each element's outermost atom lies at a depth of 0.0 Å for Br and 1.3 Å for Cu", "note": "The lattice lengths are the unstrained crystal's, and the bare levels the strained film's.", "hse06_gap_eV": 2.19, "r2scan_rvv10_gap_without_spin_orbit_coupling_eV": 0.88, "spin_orbit_coupling_included": true, "bare_ionisation_energy_eV": 5.67, "bare_electron_affinity_eV": 3.48}, "fit": "1 cell of CuBr(110) on 1 of ZnS(110), with [1-10] along [1-10], in 20.4 Å² and 44 atoms; the film is strained by −4.5% and −4.5% in the plane and +5.2% along its normal", "values": {"valence_offset_eV": 0.97, "conduction_offset_eV": -0.25, "work_of_separation_J_per_m2": 0.85, "shortest_distance_across_A": 2.17, "interface_dipole_eV": -0.15, "alignment": "straddling (type I), with the lower conduction edge in CuBr and the higher valence edge in CuBr"}, "standard_errors": {}, "definitions": {"valence_offset_eV": "The film's valence edge less the substrate's.", "conduction_offset_eV": "The film's conduction edge less the substrate's.", "work_of_separation_J_per_m2": "The energy to part the interface into two relaxed slabs, with the film still strained.", "shortest_distance_across_A": "The shortest distance between an atom of the substrate and one of the film.", "interface_dipole_eV": "How far joining raises the film's levels against the substrate's, from where a common vacuum level puts them."}, "search": ["the learned potential PET-MAD, with D3's dispersion, relaxed 32 placings, and has a work of separation of 0.86 J/m² for this one", "ZnS ends, before relaxing and in one cell of its face, in ZnS, ZnS at 1.9 Å", "CuBr ends, before relaxing and in one cell of its face, in CuBr, CuBr at 2.0 Å"], "other_endings": [], "bonding": "shortest distance across 2.17 Å (Cu–S, the film's atom first); contacts within 1.17 times their covalent radii and 0.7 Å of both atoms' shortest: Cu–S 4.9 per nm² at 2.17 Å, Br–Zn 4.9 per nm² at 2.54 Å", "structure": {"cell_A": [[3.798, 0.0, 0.0], [0.0, 5.37, 0.0], [0.0, 0.0, 56.0]], "symbols": "Zn S Zn S Zn S Zn S Zn S Zn S Zn S Zn S Zn S Zn S Cu Br Cu Br Cu Br Cu Br Cu Br Cu Br Cu Br Cu Br Cu Br Cu Br Cu Br Cu Br", "substrate_atoms": 20, "positions_from_the_learned_potential_A": [[1.9, 3.07, 7.38], [3.8, 4.12, 6.82], [0.0, 5.37, 8.76], [1.9, 1.34, 8.86], [1.9, 2.7, 10.77], [0.0, 4.05, 10.72], [3.8, 5.37, 12.64], [1.9, 1.34, 12.64], [1.9, 2.69, 14.54], [3.8, 4.03, 14.54], [0.0, 0.0, 16.43], [1.9, 1.34, 16.43], [1.9, 2.69, 18.33], [0.0, 4.03, 18.33], [3.79, 0.0, 20.22], [1.89, 1.34, 20.24], [1.89, 2.68, 22.14], [3.79, 4.02, 22.13], [3.79, 0.13, 23.87], [1.89, 1.38, 24.05], [3.73, 0.5, 47.88], [1.83, 1.2, 49.18], [1.82, 2.02, 46.96], [3.72, 3.73, 46.83], [3.72, 0.05, 45.22], [1.82, 1.39, 44.64], [1.82, 2.82, 42.73], [3.72, 4.3, 42.73], [3.72, 0.13, 40.64], [1.82, 1.62, 40.64], [1.82, 2.82, 38.55], [3.72, 4.3, 38.55], [3.72, 0.13, 36.45], [1.82, 1.62, 36.45], [1.82, 2.82, 34.36], [3.72, 4.3, 34.36], [3.72, 0.13, 32.27], [1.82, 1.62, 32.27], [1.84, 2.8, 30.17], [3.74, 4.3, 30.19], [3.75, 0.11, 28.08], [1.85, 1.6, 28.1], [1.89, 2.61, 25.86], [3.78, 4.17, 26.07]], "relaxed_positions_A": [[1.9, 3.07, 7.38], [3.8, 4.12, 6.82], [0.0, 5.37, 8.76], [1.9, 1.34, 8.86], [1.9, 2.7, 10.77], [0.0, 4.05, 10.72], [3.8, 5.37, 12.64], [1.9, 1.34, 12.64], [1.9, 2.69, 14.54], [3.8, 4.03, 14.54], [0.0, 0.0, 16.43], [1.9, 1.34, 16.43], [1.9, 2.69, 18.33], [0.0, 4.03, 18.33], [3.79, 0.01, 20.23], [1.9, 1.35, 20.23], [1.89, 2.69, 22.14], [3.79, 4.03, 22.12], [3.79, 0.12, 23.9], [1.89, 1.38, 24.04], [3.74, 0.5, 47.89], [1.84, 1.2, 49.19], [1.84, 2.03, 46.97], [3.73, 3.73, 46.84], [3.73, 0.05, 45.23], [1.83, 1.4, 44.66], [1.84, 2.82, 42.74], [3.73, 4.3, 42.74], [3.73, 0.13, 40.65], [1.83, 1.62, 40.65], [1.84, 2.82, 38.56], [3.73, 4.3, 38.56], [3.73, 0.13, 36.47], [1.83, 1.62, 36.47], [1.84, 2.82, 34.38], [3.73, 4.3, 34.38], [3.73, 0.13, 32.28], [1.83, 1.62, 32.28], [1.85, 2.79, 30.18], [3.75, 4.3, 30.2], [3.76, 0.11, 28.1], [1.86, 1.61, 28.1], [1.89, 2.6, 25.84], [3.78, 4.18, 26.07]], "largest_force_eV_per_A": 0.021}, "run_times": ["structure search with the learned potential PET-MAD and D3 (44 atoms): 113 s on 16 vCPUs (Intel Xeon).", "r²SCAN+rVV10 potentials and edges of a bulk crystal in our DFT code, 2 runs (2 atoms): 4 to 6 s each on 16 vCPUs (AMD EPYC).", "HSE06 band edges of a bulk crystal in our DFT code, 2 runs (2 atoms): 6 to 9 s each on 16 vCPUs (AMD EPYC, Intel Xeon).", "r²SCAN+rVV10 relaxation of a slab in our DFT code, 3 runs (20 to 44 atoms): 20 to 101 s each on 16 vCPUs (AMD EPYC, Intel Xeon).", "r²SCAN+rVV10 single point of a slab in our DFT code, 3 runs (20 to 44 atoms): 8 to 28 s each on 16 vCPUs (AMD EPYC, Intel Xeon)."]}